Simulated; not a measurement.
{"material": "F-43m ScPdSb(110) on Pnma Sb₂S₃(100)", "family": "junctions of semiconductors and insulators", "design": {"substrate": "Sb2S3", "film": "ScPdSb", "fit": 1}, "method": "One abrupt interface between two stoichiometric slabs in vacuum, at 0 K, with the film strained to the substrate. Indices are on the axes of each space group's standard setting. Each crystal was relaxed beforehand in r²SCAN+rVV10 in VASP. The learned potential PET-MAD ranked its faces and endings, and with D3 chose the arrangement, and but for magnetic metals and some other magnets set the film's thinning and inner displacements and each slab's far face, which DFT holds as they are. r²SCAN+rVV10 in our DFT code (PAW, 480 eV, dipole correction) relaxed up to 6 Å on each side of the interface, and the same atoms of each slab alone, for up to three pairs of endings. The values are those of the pair with the highest work of separation less the cost of its two cuts, which is the potential's less what the bare slabs gain in DFT. Band edges are those of the unstrained bulk crystals in HSE06, plus any spin–orbit shift from r²SCAN in VASP, lined up by the atoms' potentials in each slab's middle, and followed to the interface along any field there.", "check_against_measurements": {"summary": "The valence offsets were compared with published measurements on 103 pairs, whatever face was measured, and the conduction offsets on 40, many of them derived from measured gaps. They were 0.91 and 0.93 eV off (root mean square). Half of the valence offsets were within 0.38 eV, but 19 missed by over 1 eV, and the worst by 3.9 eV. Sorted afterwards, those with a face that is said to be made neutral by a partly filled plane, or with a warning of a field, did no better than predicting no change, and those with a gap of over 6 eV were about 1.2 eV off. The work and the dipole are unchecked. About a fifth of the library was added after this comparison: most of its magnets, ordered alloys and semimetals, every crystal of over 24 atoms, and those with Pr, Nd or a noble gas.", "properties": {"valence offset": {"bar": "missed, with a mean error in a change of 0.92 eV, against a bar of 0.35 and 1.76 for predicting no change", "least_change_taken_as_resolved": "0.95 eV"}, "conduction offset": {"bar": "missed, with a mean error in a change of 0.70 eV, against a bar of 0.35 and 1.42 for predicting no change", "least_change_taken_as_resolved": "0.95 eV"}}}, "known_limit": "Our DFT code often warns that a k-mesh, which is shifted off Γ, lacks the crystal's symmetry. For 107 bulk crystals with that warning, the HSE06 gaps were within 0.1 eV of VASP's. Its effect on the slabs is untested.", "warnings": ["Nothing tests how far the two crystals would react in time, or whether this interface could be grown. Other faces, endings or oxygen contents can give very different values."], "caution": "Some of these results are doubtful; see the notes after them.", "substrate": {"formula": "Sb2S3", "space_group": "Pnma", "lattice_lengths_A": [11.443, 3.839, 11.22], "face": "(100)", "cells_in_the_ending": 1, "outer_planes_before_relaxing": "S, SbS at 0.8 Å, SbS at 1.9 Å, SbS at 2.8 Å", "on_the_relaxed_bare_face": "each element's outermost atom lies at a depth of 0.0 Å for S and 0.7 Å for Sb", "hse06_gap_eV": 1.78, "r2scan_rvv10_gap_without_spin_orbit_coupling_eV": 1.47, "spin_orbit_coupling_included": true, "bare_ionisation_energy_eV": 5.79, "bare_electron_affinity_eV": 4.0}, "film": {"formula": "ScPdSb", "space_group": "F-43m", "lattice_lengths_A": [6.328, 6.328, 6.328], "face": "(110)", "cells_in_the_ending": 1, "outer_planes_before_relaxing": "ScPdSb, ScPdSb at 2.2 Å", "on_the_relaxed_bare_face": "each element's outermost atom lies at a depth of 0.0 Å for Sb, 0.3 Å for Sc and 0.3 Å for Pd", "note": "The lattice lengths are the unstrained crystal's, and the bare levels the strained film's.", "hse06_gap_eV": 0.4, "r2scan_rvv10_gap_without_spin_orbit_coupling_eV": 0.33, "spin_orbit_coupling_included": true, "bare_ionisation_energy_eV": 4.02, "bare_electron_affinity_eV": 3.62}, "fit": "3 cells of ScPdSb(110) on 2 of Sb₂S₃(100), with [1-1-2] along [010], in 86.1 Å² and 170 atoms; the film is strained by +2.4% and −0.9% in the plane and −0.4% along its normal", "values": {"valence_offset_eV": 1.28, "conduction_offset_eV": -0.1, "work_of_separation_J_per_m2": 1.01, "shortest_distance_across_A": 2.44, "interface_dipole_eV": -0.48, "alignment": "between types I and II, as the two conduction edges are nearly level"}, "standard_errors": {}, "definitions": {"valence_offset_eV": "The film's valence edge less the substrate's.", "conduction_offset_eV": "The film's conduction edge less the substrate's.", "work_of_separation_J_per_m2": "The energy to part the interface into two relaxed slabs, with the film still strained.", "shortest_distance_across_A": "The shortest distance between an atom of the substrate and one of the film.", "interface_dipole_eV": "How far joining raises the film's levels against the substrate's, from where a common vacuum level puts them."}, "search": ["the learned potential PET-MAD, with D3's dispersion, relaxed 32 placings, and has a work of separation of 1.09 J/m² for this one", "Sb₂S₃ ends, before relaxing and in one cell of its face, in S, SbS at 0.8 Å, SbS at 1.9 Å, SbS at 2.8 Å", "ScPdSb ends, before relaxing and in one cell of its face, in ScPdSb, ScPdSb at 2.2 Å"], "other_endings": [], "bonding": "shortest distance across 2.44 Å (Pd–S, the film's atom first); contacts within 1.17 times their covalent radii and 0.7 Å of both atoms' shortest: Pd–S 2.3 per nm² at 2.44–2.50 Å, Sc–S 5.8 per nm² at 2.47–2.82 Å, Sb–S 1.2 per nm² at 2.57 Å, Pd–Sb 1.2 per nm² at 2.61 Å, Sc–Sb 1.2 per nm² at 3.19 Å, Sb–Sb 1.2 per nm² at 3.22 Å", "structure": {"cell_A": [[7.678, 0.0, 0.0], [0.0, 11.22, 0.0], [0.0, 0.0, 57.6]], "symbols": "S Sb S S Sb Sb S S Sb S S Sb S S Sb Sb S S Sb S S Sb S S Sb Sb S S Sb S S Sb S S Sb Sb S S Sb S S Sb S S Sb Sb S S Sb S S Sb S S Sb Sb S S Sb S S Sb S S Sb Sb S S Sb S S Sb S S Sb Sb S S Sb S Sc Pd Sb Sc Pd Sb Sc Pd Sb Sc Pd Sb Sc Pd Sb Sc Pd Sb Sc Pd Sb Sc Pd Sb Sc Pd Sb Sc Pd Sb Sc Pd Sb Sc Pd Sb Sc Pd Sb Sc Pd Sb Sc Pd Sb Sc Pd Sb Sc Pd Sb Sc Pd Sb Sc Pd Sb Sc Pd Sb Sc Pd Sb Sc Pd Sb Sc Pd Sb Sc Pd Sb Sc Pd Sb Sc Pd Sb Sc Pd Sb Sc Pd Sb Sc Pd Sb Sc Pd Sb", "substrate_atoms": 80, "positions_from_the_learned_potential_A": [[0.95, 2.08, 6.71], [2.87, 0.43, 7.4], [2.87, 4.95, 7.45], [0.96, 9.77, 8.53], [0.95, 3.83, 8.64], [2.87, 7.6, 9.39], [2.87, 1.31, 9.67], [0.95, 6.25, 10.42], [0.95, 10.8, 10.76], [2.87, 9.02, 11.44], [0.96, 3.47, 12.44], [2.88, 5.22, 13.09], [2.88, 0.68, 13.37], [0.96, 6.98, 14.22], [0.96, 1.95, 14.46], [2.88, 9.27, 15.12], [2.88, 4.24, 15.36], [0.96, 10.54, 16.21], [0.96, 6.0, 16.48], [2.88, 7.75, 17.13], [0.96, 2.14, 18.16], [2.88, 0.39, 18.82], [2.88, 4.93, 19.09], [0.96, 9.85, 19.94], [0.96, 3.66, 20.18], [2.88, 7.56, 20.84], [2.88, 1.37, 21.08], [0.96, 6.29, 21.93], [0.96, 10.83, 22.2], [2.88, 9.08, 22.85], [1.16, 3.63, 23.87], [3.35, 5.42, 24.57], [2.86, 0.65, 25.03], [1.22, 7.03, 25.54], [0.99, 2.13, 25.81], [2.44, 10.18, 27.52], [3.17, 4.23, 26.88], [0.26, 11.17, 28.23], [1.33, 5.46, 28.12], [2.89, 8.11, 29.01], [4.79, 2.08, 6.71], [6.71, 0.43, 7.4], [6.71, 4.95, 7.45], [4.79, 9.77, 8.53], [4.79, 3.83, 8.64], [6.71, 7.6, 9.39], [6.71, 1.31, 9.67], [4.79, 6.25, 10.42], [4.79, 10.8, 10.76], [6.71, 9.02, 11.44], [4.8, 3.47, 12.44], [6.72, 5.22, 13.09], [6.72, 0.68, 13.37], [4.8, 6.98, 14.22], [4.8, 1.95, 14.46], [6.72, 9.27, 15.12], [6.72, 4.24, 15.36], [4.8, 10.54, 16.21], [4.8, 6.0, 16.48], [6.72, 7.75, 17.13], [4.8, 2.14, 18.16], [6.72, 0.39, 18.82], [6.72, 4.93, 19.09], [4.8, 9.85, 19.94], [4.8, 3.66, 20.18], [6.72, 7.56, 20.84], [6.72, 1.37, 21.08], [4.8, 6.29, 21.93], [4.8, 10.83, 22.2], [6.72, 9.08, 22.85], [4.96, 3.5, 23.95], [7.21, 5.58, 24.5], [6.83, 0.74, 24.8], [4.99, 7.18, 25.62], [4.9, 2.0, 25.88], [7.64, 9.25, 26.42], [6.91, 4.43, 26.94], [5.3, 2.01, 29.26], [5.23, 6.15, 27.87], [7.11, 7.85, 28.51], [5.02, 7.39, 50.6], [2.44, 8.34, 50.62], [2.42, 5.55, 50.89], [1.24, 7.4, 48.55], [6.36, 8.35, 48.48], [3.8, 9.32, 48.52], [5.08, 7.41, 46.29], [2.52, 8.35, 46.29], [2.52, 5.57, 46.29], [1.24, 7.41, 44.06], [6.36, 8.35, 44.06], [3.8, 9.31, 44.06], [5.08, 7.41, 41.83], [2.52, 8.35, 41.83], [2.52, 5.57, 41.83], [1.24, 7.41, 39.6], [6.36, 8.35, 39.6], [3.8, 9.31, 39.6], [5.08, 7.41, 37.37], [2.52, 8.35, 37.37], [2.52, 5.57, 37.37], [1.25, 7.41, 35.14], [6.38, 8.36, 35.14], [3.8, 9.31, 35.15], [5.13, 7.36, 32.96], [2.54, 8.35, 32.93], [2.56, 5.56, 32.89], [1.23, 7.39, 30.73], [6.41, 8.38, 30.76], [4.02, 9.42, 30.93], [7.58, 3.65, 50.6], [5.0, 4.6, 50.62], [4.98, 1.81, 50.89], [3.8, 3.66, 48.55], [1.24, 4.61, 48.48], [6.36, 5.58, 48.52], [7.64, 3.67, 46.29], [5.08, 4.61, 46.29], [5.08, 1.83, 46.29], [3.8, 3.67, 44.06], [1.24, 4.61, 44.06], [6.36, 5.57, 44.06], [7.64, 3.67, 41.83], [5.08, 4.61, 41.83], [5.08, 1.83, 41.83], [3.8, 3.67, 39.6], [1.24, 4.61, 39.6], [6.36, 5.57, 39.6], [7.64, 3.67, 37.37], [5.08, 4.61, 37.37], [5.08, 1.83, 37.37], [3.8, 3.66, 35.17], [1.26, 4.62, 35.14], [6.37, 5.56, 35.17], [0.01, 3.67, 32.92], [5.08, 4.54, 32.98], [5.08, 1.79, 32.97], [3.99, 3.59, 30.61], [1.35, 4.65, 30.61], [6.41, 5.52, 30.84], [2.46, 11.13, 50.6], [7.56, 0.86, 50.62], [7.54, 9.29, 50.89], [6.36, 11.14, 48.55], [3.8, 0.87, 48.48], [1.24, 1.84, 48.52], [2.52, 11.15, 46.29], [7.64, 0.87, 46.29], [7.64, 9.31, 46.29], [6.36, 11.15, 44.06], [3.8, 0.87, 44.06], [1.24, 1.83, 44.06], [2.52, 11.15, 41.83], [7.64, 0.87, 41.83], [7.64, 9.31, 41.83], [6.36, 11.15, 39.6], [3.8, 0.87, 39.6], [1.24, 1.83, 39.6], [2.52, 11.15, 37.37], [7.64, 0.87, 37.37], [7.64, 9.31, 37.37], [6.37, 11.15, 35.14], [3.8, 0.87, 35.18], [1.23, 1.84, 35.17], [2.48, 11.18, 32.96], [7.64, 0.91, 32.91], [7.66, 9.36, 32.89], [6.59, 0.23, 30.41], [3.81, 0.79, 30.78], [1.36, 1.94, 30.74]], "relaxed_positions_A": [[0.95, 2.08, 6.71], [2.87, 0.43, 7.4], [2.87, 4.95, 7.45], [0.96, 9.77, 8.53], [0.95, 3.83, 8.64], [2.87, 7.6, 9.39], [2.87, 1.31, 9.67], [0.95, 6.25, 10.42], [0.95, 10.8, 10.76], [2.87, 9.02, 11.44], [0.96, 3.47, 12.44], [2.88, 5.22, 13.09], [2.88, 0.68, 13.37], [0.96, 6.98, 14.22], [0.96, 1.95, 14.46], [2.88, 9.27, 15.12], [2.88, 4.24, 15.36], [0.96, 10.54, 16.21], [0.96, 6.0, 16.48], [2.88, 7.75, 17.13], [0.96, 2.14, 18.16], [2.88, 0.39, 18.82], [2.88, 4.93, 19.09], [0.96, 9.85, 19.94], [0.96, 3.66, 20.18], [2.88, 7.56, 20.84], [2.88, 1.37, 21.08], [0.96, 6.29, 21.93], [0.96, 10.83, 22.2], [2.88, 9.08, 22.85], [1.17, 3.65, 23.89], [3.35, 5.37, 24.59], [2.94, 0.64, 24.98], [1.24, 7.13, 25.47], [1.04, 2.11, 25.78], [2.36, 10.24, 27.63], [3.2, 4.16, 26.87], [0.2, 11.19, 28.34], [1.5, 5.47, 28.18], [2.88, 8.14, 28.99], [4.79, 2.08, 6.71], [6.71, 0.43, 7.4], [6.71, 4.95, 7.45], [4.79, 9.77, 8.53], [4.79, 3.83, 8.64], [6.71, 7.6, 9.39], [6.71, 1.31, 9.67], [4.79, 6.25, 10.42], [4.79, 10.8, 10.76], [6.71, 9.02, 11.44], [4.8, 3.47, 12.44], [6.72, 5.22, 13.09], [6.72, 0.68, 13.37], [4.8, 6.98, 14.22], [4.8, 1.95, 14.46], [6.72, 9.27, 15.12], [6.72, 4.24, 15.36], [4.8, 10.54, 16.21], [4.8, 6.0, 16.48], [6.72, 7.75, 17.13], [4.8, 2.14, 18.16], [6.72, 0.39, 18.82], [6.72, 4.93, 19.09], [4.8, 9.85, 19.94], [4.8, 3.66, 20.18], [6.72, 7.56, 20.84], [6.72, 1.37, 21.08], [4.8, 6.29, 21.93], [4.8, 10.83, 22.2], [6.72, 9.08, 22.85], [4.99, 3.53, 23.97], [7.18, 5.62, 24.58], [6.87, 0.73, 24.74], [5.04, 7.15, 25.63], [4.95, 1.98, 25.88], [7.64, 9.19, 26.43], [6.99, 4.46, 26.98], [5.29, 1.98, 29.28], [5.31, 6.17, 27.93], [7.1, 7.87, 28.57], [5.0, 7.36, 50.63], [2.42, 8.31, 50.65], [2.4, 5.52, 50.91], [1.22, 7.37, 48.58], [6.34, 8.32, 48.51], [3.78, 9.29, 48.54], [5.06, 7.38, 46.31], [2.5, 8.32, 46.31], [2.5, 5.54, 46.31], [1.23, 7.38, 44.08], [6.34, 8.32, 44.09], [3.78, 9.28, 44.08], [5.06, 7.38, 41.86], [2.5, 8.32, 41.86], [2.5, 5.54, 41.86], [1.23, 7.38, 39.63], [6.34, 8.32, 39.63], [3.78, 9.28, 39.63], [5.06, 7.38, 37.4], [2.5, 8.32, 37.4], [2.5, 5.54, 37.4], [1.23, 7.38, 35.16], [6.36, 8.33, 35.18], [3.78, 9.28, 35.19], [5.09, 7.35, 32.98], [2.51, 8.32, 32.95], [2.53, 5.54, 32.91], [1.19, 7.38, 30.72], [6.38, 8.36, 30.84], [3.98, 9.39, 30.95], [7.56, 3.62, 50.63], [4.98, 4.57, 50.65], [4.96, 1.78, 50.91], [3.78, 3.63, 48.58], [1.22, 4.58, 48.51], [6.34, 5.55, 48.54], [7.62, 3.64, 46.31], [5.06, 4.58, 46.31], [5.06, 1.8, 46.31], [3.78, 3.64, 44.08], [1.22, 4.58, 44.09], [6.34, 5.54, 44.08], [7.62, 3.64, 41.86], [5.06, 4.58, 41.86], [5.06, 1.8, 41.86], [3.78, 3.64, 39.63], [1.22, 4.58, 39.63], [6.34, 5.54, 39.63], [7.62, 3.64, 37.4], [5.06, 4.58, 37.4], [5.06, 1.8, 37.4], [3.77, 3.63, 35.19], [1.24, 4.6, 35.17], [6.35, 5.54, 35.19], [-0.05, 3.64, 32.94], [5.04, 4.54, 33.02], [5.05, 1.79, 33.0], [3.96, 3.59, 30.61], [1.35, 4.63, 30.65], [6.4, 5.51, 30.88], [2.44, 11.1, 50.63], [7.54, 0.83, 50.65], [7.52, 9.26, 50.91], [6.34, 11.11, 48.58], [3.78, 0.84, 48.51], [1.23, 1.81, 48.54], [2.51, 11.12, 46.31], [7.62, 0.84, 46.31], [7.62, 9.28, 46.31], [6.34, 11.12, 44.08], [3.78, 0.84, 44.09], [1.22, 1.8, 44.08], [2.51, 11.12, 41.86], [7.62, 0.84, 41.86], [7.62, 9.28, 41.86], [6.34, 11.12, 39.63], [3.78, 0.84, 39.63], [1.22, 1.8, 39.63], [2.51, 11.12, 37.4], [7.62, 0.84, 37.4], [7.62, 9.28, 37.4], [6.34, 11.11, 35.16], [3.77, 0.84, 35.2], [1.21, 1.82, 35.18], [2.46, 11.11, 32.97], [7.6, 0.88, 32.95], [7.64, 9.33, 32.95], [6.49, 0.14, 30.47], [3.74, 0.79, 30.85], [1.36, 1.95, 30.86]], "largest_force_eV_per_A": 0.058}, "notes_on_the_results": {"warnings": ["The joined cell has next to no gap in r²SCAN, so the offsets depend on how the states there are filled.", "The joined cell has rearranged, moving an atom of S in Sb₂S₃ by 3.2 Å, and another search could end elsewhere.", "The crystals have begun to react or mix, and the values include that. These atoms have lost at least half of their shortest bonds to their own crystal, and are bonded to the other: 1 S of Sb₂S₃ (from Sb to Sc)."]}, "run_times": ["structure search with the learned potential PET-MAD and D3 (170 atoms): 446 s on 16 vCPUs (Intel Xeon).", "r²SCAN+rVV10 potentials and edges of a bulk crystal in our DFT code, 2 runs (3 to 20 atoms): 6 to 10 s each on 16 vCPUs (AMD EPYC, Intel Xeon).", "HSE06 band edges of a bulk crystal in our DFT code, 2 runs (3 to 20 atoms): 9 to 18 s each on 16 vCPUs (AMD EPYC).", "r²SCAN+rVV10 relaxation of a slab in our DFT code, 3 runs (80 to 170 atoms): 89 to 873 s each on 16 vCPUs (AMD EPYC, Intel Xeon).", "r²SCAN+rVV10 single point of a slab in our DFT code, 3 runs (80 to 170 atoms): 54 to 328 s each on 16 vCPUs (AMD EPYC, Intel Xeon)."]}